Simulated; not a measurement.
{"material": "P4/nmm PrOBr(001) on R-3m RbNdS₂(10-14)", "family": "junctions of semiconductors and insulators", "design": {"substrate": "RbNdS2", "film": "PrOBr", "fit": 1}, "method": "One abrupt interface between two stoichiometric slabs in vacuum, at 0 K, with the film strained to the substrate. Indices are on the axes of each space group's standard setting. Each crystal was relaxed beforehand in r²SCAN+rVV10 in VASP. The learned potential PET-MAD ranked its faces and endings, and with D3 chose the arrangement, and but for magnetic metals and some other magnets set the film's thinning and inner displacements and each slab's far face, which DFT holds as they are. r²SCAN+rVV10 in our DFT code (PAW, 480 eV, dipole correction) relaxed up to 6 Å on each side of the interface, and the same atoms of each slab alone, for up to three pairs of endings. The values are those of the pair with the highest work of separation less the cost of its two cuts, which is the potential's less what the bare slabs gain in DFT. Band edges are those of the unstrained bulk crystals in HSE06, plus any spin–orbit shift from r²SCAN in VASP, lined up by the atoms' potentials in each slab's middle, and followed to the interface along any field there.", "check_against_measurements": {"summary": "The valence offsets were compared with published measurements on 103 pairs, whatever face was measured, and the conduction offsets on 40, many of them derived from measured gaps. They were 0.91 and 0.93 eV off (root mean square). Half of the valence offsets were within 0.38 eV, but 19 missed by over 1 eV, and the worst by 3.9 eV. Sorted afterwards, those with a face that is said to be made neutral by a partly filled plane, or with a warning of a field, did no better than predicting no change, and those with a gap of over 6 eV were about 1.2 eV off. The work and the dipole are unchecked. About a fifth of the library was added after this comparison: most of its magnets, ordered alloys and semimetals, every crystal of over 24 atoms, and those with Pr, Nd or a noble gas.", "properties": {"valence offset": {"bar": "missed, with a mean error in a change of 0.92 eV, against a bar of 0.35 and 1.76 for predicting no change", "least_change_taken_as_resolved": "0.95 eV"}, "conduction offset": {"bar": "missed, with a mean error in a change of 0.70 eV, against a bar of 0.35 and 1.42 for predicting no change", "least_change_taken_as_resolved": "0.95 eV"}}}, "warnings": ["The 4f electrons of Pr and Nd are held in the core, as for a trivalent atom, by pslibrary's PAW files with an added f projector that was set by agreement with VASP.", "In real RbNdS₂, 4f levels can lie inside this gap, which may then be narrower, and neither code has them.", "In real PrOBr, 4f levels can lie inside this gap, which may then be narrower by over 1 eV, with a higher valence edge, and neither code has them.", "Nothing tests how far the two crystals would react in time, or whether this interface could be grown. Other faces, endings or oxygen contents can give very different values."], "substrate": {"formula": "RbNdS2", "space_group": "R-3m", "lattice_lengths_A": [4.196, 4.196, 22.913], "face": "(10-14)", "cells_in_the_ending": 1, "outer_planes_before_relaxing": "RbNdS, S at 0.4 Å", "on_the_relaxed_bare_face": "each element's outermost atom lies at a depth of 0.0 Å for Rb, 0.0 Å for S and 0.4 Å for Nd", "hse06_gap_eV": 3.08, "r2scan_rvv10_gap_without_spin_orbit_coupling_eV": 2.53, "spin_orbit_coupling_included": true, "bare_ionisation_energy_eV": 5.21, "bare_electron_affinity_eV": 2.14}, "film": {"formula": "PrOBr", "space_group": "P4/nmm", "lattice_lengths_A": [4.102, 4.102, 7.367], "face": "(001)", "cells_in_the_ending": 1, "outer_planes_before_relaxing": "Br, Pr at 1.5 Å, O₂ at 2.7 Å", "on_the_relaxed_bare_face": "each element's outermost atom lies at a depth of 0.0 Å for Br, 1.6 Å for Pr and 2.8 Å for O", "note": "The lattice lengths are the unstrained crystal's, and the bare levels the strained film's.", "hse06_gap_eV": 5.38, "r2scan_rvv10_gap_without_spin_orbit_coupling_eV": 4.8, "spin_orbit_coupling_included": true, "bare_ionisation_energy_eV": 7.69, "bare_electron_affinity_eV": 2.32}, "fit": "9 cells of PrOBr(001) on 4 of RbNdS₂(10-14), with [010] along [4-40-1], in 151.8 Å² and 258 atoms; the film is strained by +3.9% and −3.6% in the plane and +0.4% along its normal", "values": {"valence_offset_eV": -2.42, "conduction_offset_eV": -0.12, "work_of_separation_J_per_m2": 0.23, "shortest_distance_across_A": 3.48, "interface_dipole_eV": 0.06, "alignment": "between types I and II, as the two conduction edges are nearly level"}, "standard_errors": {}, "definitions": {"valence_offset_eV": "The film's valence edge less the substrate's.", "conduction_offset_eV": "The film's conduction edge less the substrate's.", "work_of_separation_J_per_m2": "The energy to part the interface into two relaxed slabs, with the film still strained.", "shortest_distance_across_A": "The shortest distance between an atom of the substrate and one of the film.", "interface_dipole_eV": "How far joining raises the film's levels against the substrate's, from where a common vacuum level puts them."}, "search": ["the learned potential PET-MAD, with D3's dispersion, relaxed 32 placings, and has a work of separation of 0.33 J/m² for this one", "RbNdS₂ ends, before relaxing and in one cell of its face, in RbNdS, S at 0.4 Å", "PrOBr ends, before relaxing and in one cell of its face, in Br, Pr at 1.5 Å, O₂ at 2.7 Å", "the potential has no spin, and was given La in place of Nd and La in place of Pr"], "other_endings": [], "bonding": "shortest distance across 3.48 Å (Br–Nd, the film's atom first); contacts within 1.17 times their covalent radii and 0.7 Å of both atoms' shortest: Br–Nd 1.3 per nm² at 3.48–3.74 Å, Br–Rb 4.0 per nm² at 3.58–3.82 Å", "structure": {"cell_A": [[8.392, 9.045, 0.0], [-8.392, 9.045, 0.0], [0.0, 0.0, 53.76]], "symbols": "S Rb Nd S S Rb Nd S S Rb Nd S S Rb Nd S S Rb Nd S S Rb Nd S S Rb Nd S S Rb Nd S S Rb Nd S S Rb Nd S S Rb Nd S S Rb Nd S S Rb Nd S S Rb Nd S S Rb Nd S S Rb Nd S S Rb Nd S S Rb Nd S S Rb Nd S S Rb Nd S S Rb Nd S S Rb Nd S S Rb Nd S S Rb Nd S Br Pr O O Pr Br Br Pr O O Pr Br Br Pr O O Pr Br Br Pr O O Pr Br Br Pr O O Pr Br Br Pr O O Pr Br Br Pr O O Pr Br Br Pr O O Pr Br Br Pr O O Pr Br Br Pr O O Pr Br Br Pr O O Pr Br Br Pr O O Pr Br Br Pr O O Pr Br Br Pr O O Pr Br Br Pr O O Pr Br Br Pr O O Pr Br Br Pr O O Pr Br Br Pr O O Pr Br Br Pr O O Pr Br Br Pr O O Pr Br Br Pr O O Pr Br Br Pr O O Pr Br Br Pr O O Pr Br Br Pr O O Pr Br Br Pr O O Pr Br Br Pr O O Pr Br Br Pr O O Pr Br", "substrate_atoms": 96, "positions_from_the_learned_potential_A": [[-4.19, 10.76, 7.1], [6.3, 8.16, 7.11], [-2.1, 12.59, 7.41], [0.0, 14.61, 7.46], [-2.1, 12.76, 10.22], [0.0, 10.2, 10.36], [-0.0, 14.78, 10.34], [6.29, 7.67, 10.54], [4.2, 5.79, 13.28], [-2.1, 12.25, 13.49], [6.29, 7.73, 13.49], [-0.0, 9.66, 13.69], [6.29, 7.74, 16.35], [0.0, 14.2, 16.56], [0.0, 9.67, 16.56], [-2.1, 11.61, 16.76], [-4.18, 9.71, 19.47], [6.28, 7.19, 19.69], [-2.09, 11.66, 19.72], [0.0, 13.67, 19.85], [-2.07, 11.81, 22.55], [-4.17, 9.22, 23.06], [0.0, 13.84, 22.68], [-2.1, 15.68, 22.9], [0.0, 1.72, 7.1], [2.1, 8.16, 7.11], [2.1, 3.55, 7.41], [4.2, 5.56, 7.46], [2.1, 3.72, 10.22], [-4.19, 10.2, 10.36], [4.19, 5.73, 10.34], [2.1, 7.67, 10.54], [0.0, 5.79, 13.28], [2.1, 3.21, 13.49], [2.1, 7.73, 13.49], [-4.2, 9.66, 13.69], [2.1, 7.74, 16.35], [4.2, 5.15, 16.56], [-4.2, 9.67, 16.56], [2.1, 2.57, 16.76], [0.0, 0.66, 19.47], [2.11, 7.16, 19.65], [2.1, 2.62, 19.72], [4.21, 4.61, 19.84], [2.12, 2.78, 22.55], [0.0, 0.2, 23.02], [4.22, 4.78, 22.7], [2.11, 6.59, 22.8], [0.0, 10.76, 7.1], [-6.29, 8.16, 7.11], [2.1, 12.59, 7.41], [-4.19, 5.56, 7.46], [2.1, 12.76, 10.22], [4.2, 10.2, 10.36], [-4.2, 5.73, 10.34], [-6.29, 7.67, 10.54], [0.0, 14.84, 13.28], [2.1, 12.25, 13.49], [-6.29, 7.73, 13.49], [4.2, 9.66, 13.69], [-6.29, 7.74, 16.35], [-4.2, 5.15, 16.56], [4.2, 9.67, 16.56], [2.1, 11.61, 16.76], [0.0, 9.7, 19.47], [-6.27, 7.19, 19.69], [2.1, 11.66, 19.72], [-4.21, 4.61, 19.84], [2.08, 11.81, 22.55], [-0.0, 9.19, 22.98], [-4.22, 4.77, 22.71], [2.1, 15.68, 22.9], [4.2, 10.76, 7.1], [-2.09, 8.16, 7.11], [-2.1, 3.55, 7.41], [0.0, 5.56, 7.46], [-2.1, 3.72, 10.22], [0.0, 1.15, 10.36], [-0.0, 5.73, 10.34], [-2.1, 7.67, 10.54], [-4.2, 5.79, 13.28], [-2.1, 3.21, 13.49], [-2.1, 7.73, 13.49], [-0.0, 0.62, 13.69], [-2.1, 7.74, 16.35], [0.0, 5.15, 16.56], [0.0, 0.63, 16.56], [-2.1, 2.57, 16.76], [4.19, 9.71, 19.47], [-2.09, 7.16, 19.65], [-2.1, 2.62, 19.72], [0.0, 4.59, 19.82], [-2.11, 2.78, 22.55], [4.19, 9.22, 23.07], [0.0, 4.76, 22.7], [-2.1, 6.58, 22.81], [0.1, 1.61, 46.66], [0.1, 4.63, 45.05], [-1.29, 3.12, 43.84], [1.5, 3.12, 43.84], [0.1, 1.62, 42.62], [0.1, 4.63, 41.1], [0.1, 1.61, 39.07], [0.1, 4.63, 37.57], [-1.3, 3.12, 36.39], [1.5, 3.12, 36.39], [0.1, 1.61, 35.21], [0.1, 4.63, 33.71], [0.1, 1.61, 31.67], [0.1, 4.63, 30.2], [-1.29, 3.12, 28.95], [1.49, 3.12, 28.95], [0.1, 1.6, 27.78], [0.09, 4.61, 26.05], [2.9, 4.62, 46.66], [2.9, 7.64, 45.05], [1.5, 6.13, 43.84], [4.3, 6.14, 43.84], [2.9, 4.63, 42.62], [2.9, 7.64, 41.1], [2.9, 4.62, 39.07], [2.9, 7.64, 37.57], [1.5, 6.13, 36.39], [4.29, 6.13, 36.39], [2.9, 4.63, 35.21], [2.9, 7.64, 33.71], [2.9, 4.62, 31.67], [2.9, 7.64, 30.19], [1.49, 6.13, 28.95], [4.29, 6.13, 28.95], [2.89, 4.63, 27.78], [2.9, 7.72, 26.17], [5.7, 7.64, 46.66], [5.7, 10.66, 45.05], [4.3, 9.15, 43.84], [7.1, 9.15, 43.84], [5.69, 7.65, 42.62], [5.69, 10.66, 41.1], [5.69, 7.64, 39.07], [5.69, 10.66, 37.57], [4.29, 9.15, 36.39], [7.09, 9.15, 36.39], [5.69, 7.64, 35.21], [5.69, 10.66, 33.71], [5.69, 7.64, 31.67], [5.7, 10.65, 30.2], [4.3, 9.15, 28.98], [7.09, 9.14, 28.96], [5.69, 7.65, 27.75], [5.7, 10.58, 26.11], [-5.49, 7.64, 46.66], [-5.49, 10.66, 45.05], [-6.89, 9.15, 43.84], [-4.09, 9.15, 43.84], [-5.5, 7.65, 42.62], [-5.5, 10.66, 41.1], [-5.5, 7.64, 39.07], [-5.5, 10.66, 37.57], [-6.9, 9.15, 36.39], [-4.1, 9.15, 36.39], [-5.5, 7.64, 35.21], [-5.5, 10.66, 33.71], [-5.5, 7.64, 31.67], [-5.5, 10.66, 30.2], [-6.89, 9.14, 28.96], [-4.1, 9.15, 28.97], [-5.49, 7.65, 27.76], [-5.51, 10.59, 26.11], [-2.7, 10.65, 46.66], [-2.7, 13.67, 45.05], [-4.09, 12.16, 43.84], [-1.3, 12.17, 43.84], [-2.7, 10.66, 42.62], [-2.7, 13.67, 41.1], [-2.7, 10.65, 39.07], [-2.7, 13.67, 37.57], [-4.1, 12.16, 36.39], [-1.3, 12.16, 36.39], [-2.7, 10.66, 35.21], [-2.7, 13.67, 33.71], [-2.7, 10.65, 31.67], [-2.7, 13.68, 30.19], [-4.1, 12.16, 28.96], [-1.3, 12.17, 28.95], [-2.71, 10.66, 27.78], [-2.77, 13.61, 26.08], [0.1, 13.67, 46.66], [0.1, 16.69, 45.05], [-1.29, 15.18, 43.84], [1.5, 15.18, 43.84], [0.1, 13.68, 42.62], [0.1, 16.68, 41.1], [0.1, 13.67, 39.07], [0.1, 16.69, 37.57], [-1.3, 15.18, 36.39], [1.5, 15.18, 36.39], [0.1, 13.67, 35.21], [0.1, 16.68, 33.71], [0.1, 13.67, 31.67], [0.1, 16.68, 30.18], [-1.3, 15.17, 28.94], [1.5, 15.17, 28.94], [0.1, 13.67, 27.77], [0.09, 16.66, 26.15], [-2.7, 4.62, 46.66], [-2.7, 7.64, 45.05], [-4.09, 6.13, 43.84], [-1.3, 6.14, 43.84], [-2.7, 4.63, 42.62], [-2.7, 7.64, 41.1], [-2.7, 4.62, 39.07], [-2.7, 7.64, 37.57], [-4.1, 6.13, 36.39], [-1.3, 6.13, 36.39], [-2.7, 4.63, 35.21], [-2.7, 7.64, 33.71], [-2.7, 4.62, 31.67], [-2.7, 7.64, 30.2], [-4.09, 6.13, 28.95], [-1.29, 6.13, 28.95], [-2.7, 4.63, 27.78], [-2.7, 7.75, 26.17], [0.1, 7.64, 46.66], [0.1, 10.66, 45.05], [-1.29, 9.15, 43.84], [1.5, 9.15, 43.84], [0.1, 7.65, 42.62], [0.1, 10.66, 41.1], [0.1, 7.64, 39.07], [0.1, 10.66, 37.57], [-1.3, 9.15, 36.39], [1.5, 9.15, 36.39], [0.1, 7.64, 35.21], [0.1, 10.66, 33.71], [0.1, 7.64, 31.67], [0.1, 10.67, 30.2], [-1.3, 9.16, 28.98], [1.5, 9.16, 28.97], [0.1, 7.67, 27.79], [0.1, 10.69, 26.12], [2.9, 10.65, 46.66], [2.9, 13.67, 45.05], [1.5, 12.16, 43.84], [4.3, 12.17, 43.84], [2.9, 10.66, 42.62], [2.9, 13.67, 41.1], [2.9, 10.65, 39.07], [2.9, 13.67, 37.57], [1.5, 12.16, 36.39], [4.29, 12.16, 36.39], [2.9, 10.66, 35.21], [2.9, 13.67, 33.71], [2.9, 10.65, 31.67], [2.9, 13.68, 30.19], [1.5, 12.17, 28.95], [4.3, 12.16, 28.96], [2.9, 10.65, 27.78], [2.98, 13.61, 26.07]], "relaxed_positions_A": [[-4.19, 10.76, 7.1], [6.3, 8.16, 7.11], [-2.1, 12.59, 7.41], [0.0, 14.61, 7.46], [-2.1, 12.76, 10.22], [0.0, 10.2, 10.36], [-0.0, 14.78, 10.34], [6.29, 7.67, 10.54], [4.2, 5.79, 13.28], [-2.1, 12.25, 13.49], [6.29, 7.73, 13.49], [0.0, 9.66, 13.69], [6.29, 7.74, 16.35], [0.0, 14.2, 16.56], [0.0, 9.67, 16.56], [-2.1, 11.61, 16.76], [-4.19, 9.68, 19.44], [6.29, 7.14, 19.62], [-2.1, 11.58, 19.64], [-0.0, 13.57, 19.75], [-2.08, 11.71, 22.5], [-4.19, 9.11, 22.89], [-0.0, 13.71, 22.46], [-2.09, 15.53, 22.87], [0.0, 1.72, 7.1], [2.1, 8.16, 7.11], [2.1, 3.55, 7.41], [4.2, 5.56, 7.46], [2.1, 3.72, 10.22], [-4.19, 10.2, 10.36], [4.19, 5.73, 10.34], [2.1, 7.67, 10.54], [0.0, 5.79, 13.28], [2.1, 3.21, 13.49], [2.1, 7.73, 13.49], [-4.2, 9.66, 13.69], [2.1, 7.74, 16.35], [4.2, 5.15, 16.56], [-4.2, 9.67, 16.56], [2.1, 2.57, 16.76], [0.0, 0.64, 19.44], [2.1, 7.12, 19.63], [2.1, 2.55, 19.65], [4.21, 4.52, 19.77], [2.11, 2.67, 22.49], [-0.0, 0.08, 22.85], [4.22, 4.64, 22.5], [2.1, 6.43, 22.85], [0.0, 10.76, 7.1], [-6.29, 8.16, 7.11], [2.1, 12.59, 7.41], [-4.19, 5.56, 7.46], [2.1, 12.76, 10.22], [4.2, 10.2, 10.36], [-4.2, 5.73, 10.34], [-6.29, 7.67, 10.54], [0.0, 14.84, 13.28], [2.1, 12.25, 13.49], [-6.29, 7.73, 13.49], [4.2, 9.66, 13.69], [-6.29, 7.74, 16.35], [-4.2, 5.15, 16.56], [4.2, 9.67, 16.56], [2.1, 11.61, 16.76], [0.0, 9.67, 19.44], [-6.29, 7.14, 19.62], [2.1, 11.58, 19.64], [-4.21, 4.52, 19.77], [2.08, 11.71, 22.49], [-0.0, 9.1, 22.84], [-4.22, 4.64, 22.51], [2.09, 15.52, 22.86], [4.2, 10.76, 7.1], [-2.09, 8.16, 7.11], [-2.1, 3.55, 7.41], [0.0, 5.56, 7.46], [-2.1, 3.72, 10.22], [0.0, 1.15, 10.36], [-0.0, 5.73, 10.34], [-2.1, 7.67, 10.54], [-4.2, 5.79, 13.28], [-2.1, 3.21, 13.49], [-2.1, 7.73, 13.49], [0.0, 0.62, 13.69], [-2.1, 7.74, 16.35], [0.0, 5.15, 16.56], [0.0, 0.63, 16.56], [-2.1, 2.57, 16.76], [4.19, 9.68, 19.44], [-2.1, 7.12, 19.63], [-2.09, 2.55, 19.65], [0.0, 4.51, 19.78], [-2.11, 2.67, 22.49], [4.19, 9.11, 22.89], [0.0, 4.63, 22.54], [-2.1, 6.42, 22.84], [0.1, 1.62, 46.54], [0.1, 4.63, 44.93], [-1.3, 3.13, 43.72], [1.5, 3.13, 43.72], [0.1, 1.62, 42.51], [0.1, 4.63, 40.99], [0.1, 1.62, 38.96], [0.1, 4.64, 37.45], [-1.3, 3.12, 36.27], [1.5, 3.13, 36.27], [0.1, 1.62, 35.09], [0.1, 4.63, 33.59], [0.1, 1.62, 31.56], [0.1, 4.63, 30.04], [-1.3, 3.12, 28.86], [1.49, 3.12, 28.85], [0.1, 1.6, 27.69], [0.09, 4.57, 26.02], [2.9, 4.63, 46.54], [2.9, 7.65, 44.93], [1.5, 6.14, 43.72], [4.3, 6.14, 43.72], [2.9, 4.64, 42.51], [2.9, 7.65, 40.99], [2.9, 4.63, 38.96], [2.9, 7.65, 37.45], [1.5, 6.14, 36.27], [4.29, 6.14, 36.27], [2.9, 4.63, 35.09], [2.9, 7.65, 33.59], [2.9, 4.63, 31.56], [2.9, 7.64, 30.04], [1.49, 6.14, 28.84], [4.29, 6.13, 28.85], [2.9, 4.62, 27.67], [2.91, 7.76, 26.13], [5.7, 7.65, 46.54], [5.7, 10.66, 44.93], [4.3, 9.16, 43.72], [7.1, 9.16, 43.72], [5.69, 7.65, 42.51], [5.69, 10.66, 40.99], [5.69, 7.65, 38.96], [5.69, 10.66, 37.45], [4.29, 9.15, 36.27], [7.09, 9.16, 36.27], [5.69, 7.65, 35.09], [5.69, 10.66, 33.59], [5.69, 7.65, 31.56], [5.7, 10.66, 30.06], [4.3, 9.15, 28.89], [7.09, 9.15, 28.88], [5.69, 7.66, 27.67], [5.7, 10.58, 26.09], [-5.49, 7.65, 46.54], [-5.49, 10.66, 44.93], [-6.89, 9.16, 43.72], [-4.09, 9.16, 43.72], [-5.5, 7.65, 42.51], [-5.5, 10.66, 40.99], [-5.5, 7.65, 38.96], [-5.5, 10.66, 37.45], [-6.9, 9.15, 36.27], [-4.1, 9.16, 36.27], [-5.5, 7.65, 35.09], [-5.5, 10.66, 33.59], [-5.5, 7.65, 31.56], [-5.5, 10.66, 30.06], [-6.89, 9.15, 28.88], [-4.1, 9.16, 28.89], [-5.49, 7.66, 27.67], [-5.5, 10.59, 26.08], [-2.7, 10.66, 46.54], [-2.7, 13.68, 44.93], [-4.09, 12.17, 43.72], [-1.3, 12.17, 43.72], [-2.7, 10.67, 42.51], [-2.7, 13.68, 40.99], [-2.7, 10.66, 38.96], [-2.7, 13.68, 37.45], [-4.1, 12.17, 36.27], [-1.3, 12.17, 36.27], [-2.7, 10.66, 35.09], [-2.7, 13.68, 33.59], [-2.7, 10.66, 31.56], [-2.7, 13.68, 30.04], [-4.11, 12.17, 28.87], [-1.3, 12.17, 28.86], [-2.71, 10.66, 27.69], [-2.77, 13.59, 26.07], [0.1, 13.68, 46.54], [0.1, 16.69, 44.93], [-1.3, 15.19, 43.72], [1.5, 15.19, 43.72], [0.1, 13.68, 42.51], [0.1, 16.69, 40.99], [0.1, 13.68, 38.96], [0.1, 16.69, 37.45], [-1.3, 15.18, 36.27], [1.5, 15.19, 36.27], [0.1, 13.68, 35.09], [0.1, 16.69, 33.59], [0.1, 13.68, 31.56], [0.1, 16.68, 30.04], [-1.3, 15.17, 28.85], [1.5, 15.17, 28.85], [0.1, 13.67, 27.68], [0.1, 16.7, 26.12], [-2.7, 4.63, 46.54], [-2.7, 7.65, 44.93], [-4.09, 6.14, 43.72], [-1.3, 6.14, 43.72], [-2.7, 4.64, 42.51], [-2.7, 7.65, 40.99], [-2.7, 4.63, 38.96], [-2.7, 7.65, 37.45], [-4.1, 6.14, 36.27], [-1.3, 6.14, 36.27], [-2.7, 4.63, 35.09], [-2.7, 7.65, 33.59], [-2.7, 4.63, 31.56], [-2.7, 7.64, 30.04], [-4.09, 6.14, 28.85], [-1.3, 6.14, 28.84], [-2.7, 4.62, 27.67], [-2.71, 7.78, 26.12], [0.1, 7.65, 46.54], [0.1, 10.66, 44.93], [-1.3, 9.16, 43.72], [1.5, 9.16, 43.72], [0.1, 7.65, 42.51], [0.1, 10.66, 40.99], [0.1, 7.65, 38.96], [0.1, 10.66, 37.45], [-1.3, 9.15, 36.27], [1.5, 9.16, 36.27], [0.1, 7.65, 35.09], [0.1, 10.66, 33.59], [0.1, 7.65, 31.56], [0.1, 10.67, 30.06], [-1.29, 9.16, 28.88], [1.49, 9.16, 28.88], [0.1, 7.67, 27.68], [0.1, 10.67, 26.08], [2.9, 10.66, 46.54], [2.9, 13.68, 44.93], [1.5, 12.17, 43.72], [4.3, 12.17, 43.72], [2.9, 10.67, 42.51], [2.9, 13.68, 40.99], [2.9, 10.66, 38.96], [2.9, 13.68, 37.45], [1.5, 12.17, 36.27], [4.29, 12.17, 36.27], [2.9, 10.66, 35.09], [2.9, 13.68, 33.59], [2.9, 10.66, 31.56], [2.9, 13.68, 30.04], [1.5, 12.17, 28.86], [4.31, 12.17, 28.87], [2.91, 10.66, 27.69], [2.98, 13.59, 26.06]], "largest_force_eV_per_A": 0.039}, "run_times": ["structure search with the learned potential PET-MAD and D3 (258 atoms): 251 s on 16 vCPUs (AMD EPYC).", "r²SCAN+rVV10 potentials and edges of a bulk crystal in our DFT code, 2 runs (4 to 6 atoms): 6 to 11 s each on 16 vCPUs (AMD EPYC).", "HSE06 band edges of a bulk crystal in our DFT code, 2 runs (4 to 6 atoms): 14 to 23 s each on 16 vCPUs (AMD EPYC).", "r²SCAN+rVV10 relaxation of a slab in our DFT code, 4 runs (96 to 258 atoms): 359 to 3,628 s each on 16 vCPUs (Intel Xeon).", "r²SCAN+rVV10 single point of a slab in our DFT code, 3 runs (96 to 258 atoms): 65 to 443 s each on 16 vCPUs (Intel Xeon)."]}